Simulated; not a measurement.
{"formula": "Zr2Ti3Ru", "space_group": "R-3m", "property": "plasma frequency and Fermi velocity", "method": {"name": "r²SCAN", "program": "The DFT code and BoltzTraP2 26.3.1", "known_error": "In our tests on 28 metals, its plasma frequencies missed the measured ones by 13% in the median and were mostly too high, most of all in the magnets Fe and FeSn, at 1.7 and 2.6 times the measured."}, "notes": ["BoltzTraP2 interpolated the bands from 1469 irreducible k-points. The sums over the Fermi surface are at 300 K, without spin–orbit coupling. The plasma frequency is Drude's, unscreened. All electrons are taken to have one mean free path λ, which isn't calculated. Correlations that make electrons heavier are left out."], "structure": {"cell": {"a": 5.656, "c": 11.835}, "sites": [["Zr", "6c", 0, 0, 0.376], ["Ti", "9d", 0.5, 0, 0.5], ["Ru", "3a", 0, 0, 0]], "relaxed_in": "r²SCAN", "starting_structure": "a guess, made by putting other elements into another crystal's structure, and relaxing or resizing it with learned potentials"}, "values": {"plasma_frequency_eV": 2.75, "rms_fermi_velocity_1e5_m_per_s": 2.22, "resistivity_times_mean_free_path_1e-16_ohm_m2": 15.7, "lowest_plasma_frequency_eV": 2.59, "highest_plasma_frequency_eV": 3.05, "resistivity_times_mean_free_path_along_best_axis_1e-16_ohm_m2": 12.7, "resistivity_times_mean_free_path_along_worst_axis_1e-16_ohm_m2": 17.7}, "ground_state": {"method": "r²SCAN", "program": "dft", "energy_above_hull_meV_per_atom": 0, "magnetic_order": "none"}, "notes_on_the_results": {"notes": ["The plasma frequency is 2.59 eV in the ab plane and 3.05 along c, with a root mean square of 2.75. On their own k-mesh, these sums have 1.07 states per eV and atom at the Fermi level.", "The resistivity times λ is 17.7 × 10⁻¹⁶ Ω m² in the ab plane and 12.7 along c, with a harmonic mean of 15.7."]}, "run_times": {"this_property": ["r²SCAN single point with band energies, 2 runs (6 atoms, 500 k-points): 11 s (bands at 77 k-points) and 15 s (bands at 231 k-points) on 4 vCPUs (AMD EPYC).", "r²SCAN single point with band energies, 5 runs (6 atoms, 500 k-points): from 7 s (bands at 518 k-points) to 17 s (bands at 1,469 k-points) on 16 vCPUs (AMD EPYC), summing to 50 s.", "BoltzTraP2, band interpolation and Boltzmann transport, 4 runs (6 atoms, 6 bands): from 3 s (77 irreducible k-points) to 12 s (1,469 irreducible k-points) on 4 vCPUs (Intel Xeon), summing to 23 s.", "Together these used 17 vCPU-minutes."]}}